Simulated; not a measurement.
{"film": "amorphous In–W oxide (In:W = 5:1)", "defect": "an oxygen vacancy", "series": "Oxygen vacancies in amorphous In–W oxide (In:W = 5:1), from site to site", "method": "Plane-wave PAW DFT in our DFT code, at the one k-point (¼, ¼, ¼) and at the film's own fixed lattice. r²SCAN found the structures, with the middle of a smooth cutoff at 330 eV in the searches and then at 540 eV. HSE06, DD-PBE0 and HISS are single points at those structures, at 510 eV. DD-PBE0 has 1/ε∞ = 0.258 of exact exchange, by the film's calculated ε∞, and HISS is a double range-separated hybrid. An even number of electrons was relaxed without spin, and then tested for a lower magnetic state in r²SCAN, but in the hybrids' single points only at saddles with a narrow gap, and where W has about a fifth or more of r²SCAN's highest filled level. \"HSE06, relaxed\" is no single point, but has each structure converged again in HSE06. At each charge DFT relaxed starting structures about the site, and for a full shell that stayed there a learned potential proposed more. The lowest form at the site was taken, which needn't be the lowest in the cell. Where hops were searched, it then settled, step by step, into any lower minimum that it reaches with its electrons kept, either over less than 0.2 eV or, if that minimum is no hop away, by a way no higher than its lowest hop. Values are for the settled form unless they say otherwise. No search was made for single electrons on one or two W ions, which r²SCAN may not hold. A vacancy lies at that O site of the perfect film which is left over when all O are matched to those by the least movement, so it can move while trapped electrons stay on some of the same metals. An ionised one often settles at another site, and its main level then includes that move. Annealing, which wasn't done, would let an ionised one find lower sites and the glass close up further about it, and so raise its levels. Where no other start held two electrons, some moved metals or an O by 1 to 3 Å to make room for them, and how fast such a form arises is unknown. A hop moves an O or H by over 1.5 Å to another site, or changes what an H is bonded to. It keeps any trapped electrons at every minimum and saddle on its way, and in r²SCAN has a barrier back of at least 0.15 eV. Its barrier is r²SCAN's highest saddle over the start, with no zero-point energy or correction for images. Where it has several, those within 0.1 eV of that one were tested too, and some lower ones, as where its prefactor is large. Its rate adds the waiting time over any of them that lengthens the wait by a quarter or more in some method. An untested one may still be the slowest. A rate is along that one way, and counts no time in any minimum but the start. A hop's end may fall further. A single hop may be undone, so these aren't the activation energies of diffusion. Climbing-image nudged elastic bands (NEBs) ran towards the likeliest neighbouring minima. A saddle was sought at each hump, and any that converged was relaxed down both sides, until saddles, or NEBs with no hump, joined the two ends, or a few rounds had run. The lowest hops found are given, with each sort of end in turn. Rates are from harmonic transition-state theory with quantum modes and no thermal expansion, times Skodje and Truhlar's tunnelling factor for a parabolic barrier. A prefactor is one saddle's rate divided by exp(−barrier/kT), so it includes the zero-point energy, which the barrier leaves out. Every method's rate has r²SCAN's prefactor, in which any other mode within 15 cm⁻¹ of zero counts as 15. The modes are the whole cell's, at the lower cutoff. Structures and charges are r²SCAN's. A metal counts as bonded to O and to H within 2.65 and 2.45 Å for In and 2.55 and 2.25 Å for W. A bond to O is broken or made if it passes that by 0.15 Å on both sides. Coordinates are in Å from the O, the vacant site, the H or the middle of two H.", "film's_making": "The film is modelled by 6 cubic and periodic cells of 165 atoms, with no surface and no hydrogen of their own. They're fully oxidised (In at +3, W at +6), so no cation dopes them, and they have no carriers. A learned potential cooled each from a melt, at 30 K/ps from 1,900 to 700 K, at no pressure. Its cations began mixed at random, and cells so small can't show whether they would separate. r²SCAN relaxed the cells to zero pressure, though a cube keeps a shear stress, mostly of 1 to 2 GPa, and aged them: it put a vacancy (neutral, and +2) or a proton at each O, or a hydride beside each metal atom, relaxed, undid that and relaxed again, and kept forms that were over 0.04 eV lower with no O–O or metal–metal bond. A wider search can still find lower ones. A sputtered or ALD film isn't made so, and its structure may differ.", "known_errors": "A random sample of defects was repeated, across some tens of amorphous oxides of In or Sn with various other cations. At the same structures, 55 r²SCAN barriers differed in VASP by 0.04 eV (root mean square; 5% of their mean). Against the RPA at the same structures, 227 barriers differed by 14% of their mean in r²SCAN, 8% in HSE06, 7% in DD-PBE0 and 18% in HISS (root mean squares). On average r²SCAN's were 7% lower, and HISS's 7% higher. The following tests are of the same methods in amorphous In–Ga–Zn oxides, and not in this film. At 34 sites r²SCAN's search was repeated with twice the effort and another seed. Of their 50 lowest barriers, 37 stayed within 0.05 eV. The rest moved by a median of 24%, and three several-fold, mostly as the defect began in another form. At the full cutoff and with opposite finite differences, 12 hops' r²SCAN prefactors moved by 0.08 of a decade (root mean square; 20%), but the harmonic approximation itself wasn't tested. Converged again in cells eight times as large, in r²SCAN at the lower cutoff, 61 barriers moved by 0.10 eV (root mean square; 12% of their mean), and most where the defect rearranges the film widely. Nine more had saddles whose filled level lay over r²SCAN's conduction edge or within 0.3 eV of it, and at least four of those ionised. Even with their electrons kept at the defect, the nine fell by 25% on average (17% in HSE06 at those structures), and two by over 75%. ", "lab_check": "Nothing that this method gives for defects in this film has been checked against measurements. Against six measured amorphous oxides with Sn or Mg, HSE06's gaps were on average 31% too narrow, and HISS's and DD-PBE0's 12 and 15% off (root mean squares). What follows is of the same method in oxides of In, Ga and Zn alone. We found no measured barrier or rate that is known to be this defect's, so these values are unchecked. Models of films' anneals and transistors' drift that were built on like calculations have missed their tests against measurements.", "cell": {"atoms": "In50 W10 O105", "side_Å": 13.11, "film's_density_g/cm³": 6.73}, "site": "cell 1, site 114 (In4), an O that was chosen at random, apart from its cell's others", "charges": [{"charge": "+2", "start": {"vacant_O_site_in_the_perfect_film": {"its_metals_(and_how_many_O_each_has)": "In at 2.13 Å (6 O), In at 2.15 Å (6 O), In at 2.19 Å (6 O), In at 2.24 Å (6 O)", "Bader_charge_e": -1.29, "electron's_potential_energy_over_the_mean_at_O_eV": 0.14}}, "search": "12 relaxations at neighbouring places, 18 NEBs and 17 saddles", "hops": [{"hop": "the vacancy moves", "saddles_on_the_way": 4, "at_the_highest": "a rearrangement on the way", "film's_change": {"furthest_move": "O by 2.64 Å", "move_over_0.5_Å": "8 O and 2 In", "bonds_broken": "8 In–O", "bonds_made": "10 In–O"}, "saddle": {"its_unstable_mode_moves_most": "O", "moving_O's_metals": "In at 2.03 Å (4 O), In at 2.07 Å (4 O), In at 2.33 Å (6 O)", "atoms_within_3.5_Å_of_the_moving_O_xyz": "O 0.00 0.00 0.00; In -0.14 -1.94 -0.60; In -1.98 0.52 0.28; In 2.14 0.83 0.41; O 1.19 2.30 -0.66; O 1.94 -0.33 2.20; In 0.02 0.15 2.99; O -1.53 2.44 0.88; O -2.03 -0.54 2.17; In 0.86 1.46 -2.52; O 2.88 -1.02 -0.33; O -2.19 -2.15 -0.34; O 0.62 -3.01 1.08; O 1.01 -0.51 -3.12", "imaginary_wavenumber_cm⁻¹": 80}, "end": {"metals_about_the_emptied_site": "In3"}, "end_over_the_start_eV": {"r²SCAN": 0.23, "HSE06": 0.29, "DD-PBE0": 0.3, "HISS": 0.35, "HSE06, relaxed": 0.28}, "barrier_eV": {"r²SCAN": 0.48, "HSE06": 0.49, "DD-PBE0": 0.5, "HISS": 0.53, "HSE06, relaxed": 0.47}, "barrier's_range_across_methods": {"eV": 0.06, "percent_of_their_mean": 12}, "zero-point_change_eV": -0.03, "other_saddles_that_slow_it": [{"over_r²SCAN's_highest_eV": {"r²SCAN": -0.05, "HSE06": -0.05, "DD-PBE0": -0.05, "HISS": -0.05}, "imaginary_wavenumber_cm⁻¹": 53, "zero-point_change_eV": -0.03, "prefactor_THz": {"100 °C": 28.0, "250 °C": 27.0, "400 °C": 26.0}}, {"over_r²SCAN's_highest_eV": {"r²SCAN": -0.09, "HSE06": -0.09, "DD-PBE0": -0.1, "HISS": -0.11}, "imaginary_wavenumber_cm⁻¹": 64, "zero-point_change_eV": -0.02, "prefactor_THz": {"100 °C": 4.0, "250 °C": 3.8, "400 °C": 3.7}}, {"over_r²SCAN's_highest_eV": {"r²SCAN": -0.13, "HSE06": -0.12, "DD-PBE0": -0.12, "HISS": -0.12}, "imaginary_wavenumber_cm⁻¹": 74, "zero-point_change_eV": -0.02, "prefactor_THz": {"100 °C": 9.5, "250 °C": 9.4, "400 °C": 9.4}}], "rates": {"100 °C": {"prefactor_THz": 48.0, "log10_of_the_rate_per_second": {"r²SCAN": 6.9, "HSE06": 6.7, "DD-PBE0": 6.6, "HISS": 6.3, "HSE06, relaxed": 7.0}, "range_in_decades": 0.7}, "250 °C": {"prefactor_THz": 47.0, "log10_of_the_rate_per_second": {"r²SCAN": 8.5, "HSE06": 8.4, "DD-PBE0": 8.3, "HISS": 8.1, "HSE06, relaxed": 8.6}, "range_in_decades": 0.5}, "400 °C": {"prefactor_THz": 46.0, "log10_of_the_rate_per_second": {"r²SCAN": 9.4, "HSE06": 9.3, "DD-PBE0": 9.3, "HISS": 9.1, "HSE06, relaxed": 9.5}, "range_in_decades": 0.4}}, "notes": ["Its rates count the other saddles given too, while the barrier and the prefactor beside them are those of r²SCAN's highest alone. A height over it is from single points at both saddles, as the search left them, with spin tested only at a narrow gap. Relaxed HSE06 takes HSE06's."]}, {"hop": "the vacancy moves", "saddles_on_the_way": 3, "film's_change": {"furthest_move": "O by 2.14 Å", "move_over_0.5_Å": "6 O and 2 In", "bonds_broken": "4 In–O", "bonds_made": "8 In–O"}, "saddle": {"its_unstable_mode_moves_most": "O", "moving_O's_metals": "In at 1.99 Å (5 O), In at 2.08 Å (5 O)", "atoms_within_3.5_Å_of_the_moving_O_xyz": "O 0.00 0.00 0.00; In 1.73 -0.97 0.20; In -0.75 1.91 0.36; O -1.13 -1.86 -1.45; O -2.58 0.86 0.38; In -2.54 -1.10 -0.15; In -0.03 -0.68 -2.77; O -0.42 2.82 -1.42; O 0.89 2.53 1.74; In -0.58 -1.72 2.65; O 1.35 -2.24 1.89; O 2.37 2.25 -0.33; O 2.78 0.15 1.81", "imaginary_wavenumber_cm⁻¹": 166}, "end": {"metals_about_the_emptied_site": "In4"}, "end_over_the_start_eV": {"r²SCAN": -0.11, "HSE06": 0.08, "DD-PBE0": 0.08, "HISS": 0.25}, "barrier_eV": {"r²SCAN": 0.97, "HSE06": 1.06, "DD-PBE0": 1.07, "HISS": 1.21}, "barrier's_range_across_methods": {"eV": 0.24, "percent_of_their_mean": 22}, "zero-point_change_eV": -0.05, "rates": {"100 °C": {"prefactor_THz": 52.0, "log10_of_the_rate_per_second": {"r²SCAN": 0.7, "HSE06": -0.6, "DD-PBE0": -0.8, "HISS": -2.6}, "range_in_decades": 3.2}, "250 °C": {"prefactor_THz": 46.0, "log10_of_the_rate_per_second": {"r²SCAN": 4.3, "HSE06": 3.5, "DD-PBE0": 3.3, "HISS": 2.0}, "range_in_decades": 2.3}, "400 °C": {"prefactor_THz": 44.0, "log10_of_the_rate_per_second": {"r²SCAN": 6.4, "HSE06": 5.7, "DD-PBE0": 5.6, "HISS": 4.6}, "range_in_decades": 1.8}}, "notes": ["At the saddle, relaxing in HSE06 led to another structure, with a move of 0.6 Å, so that has no value.", "At the end, relaxing in HSE06 led to another structure, with a move of 0.7 Å, so that has no value."]}, {"hop": "the vacancy moves", "saddles_on_the_way": 3, "film's_change": {"furthest_move": "O by 2.77 Å", "move_over_0.5_Å": "9 O and 2 In", "bonds_broken": "10 In–O", "bonds_made": "9 In–O"}, "saddle": {"its_unstable_mode_moves_most": "O", "moving_O's_metals": "In at 2.01 Å (5 O), In at 2.02 Å (5 O), In at 2.40 Å (6 O)", "atoms_within_3.5_Å_of_the_moving_O_xyz": "O 0.00 0.00 0.00; In -1.64 -0.61 1.00; In 0.88 0.26 -1.80; In 0.52 1.98 1.25; O 2.17 1.30 -0.07; O -0.59 0.61 2.49; In 2.62 -0.44 0.91; O -1.25 -2.37 1.85; O 1.45 -1.71 -2.37; O -0.27 1.57 -2.90; O -1.76 -0.71 -2.86; O 0.07 3.43 -0.23", "imaginary_wavenumber_cm⁻¹": 109}, "end": {"metals_about_the_emptied_site": "In4"}, "end_over_the_start_eV": {"r²SCAN": -0.65, "HSE06": -0.85, "DD-PBE0": -0.85, "HISS": -1.05, "HSE06, relaxed": -0.85}, "barrier_eV": {"r²SCAN": 1.03, "HSE06": 0.89, "DD-PBE0": 0.89, "HISS": 0.8, "HSE06, relaxed": 0.89}, "barrier's_range_across_methods": {"eV": 0.23, "percent_of_their_mean": 25}, "zero-point_change_eV": -0.02, "rates": {"100 °C": {"prefactor_THz": 55.0, "log10_of_the_rate_per_second": {"r²SCAN": -0.1, "HSE06": 1.8, "DD-PBE0": 1.7, "HISS": 2.9, "HSE06, relaxed": 1.7}, "range_in_decades": 3.1}, "250 °C": {"prefactor_THz": 59.0, "log10_of_the_rate_per_second": {"r²SCAN": 3.9, "HSE06": 5.2, "DD-PBE0": 5.2, "HISS": 6.1, "HSE06, relaxed": 5.2}, "range_in_decades": 2.2}, "400 °C": {"prefactor_THz": 61.0, "log10_of_the_rate_per_second": {"r²SCAN": 6.1, "HSE06": 7.1, "DD-PBE0": 7.1, "HISS": 7.8, "HSE06, relaxed": 7.1}, "range_in_decades": 1.7}}}]}, {"charge": "0", "start": {"vacant_O_site_in_the_perfect_film": {"its_metals_(and_how_many_O_each_has)": "In at 2.13 Å (6 O), In at 2.15 Å (6 O), In at 2.19 Å (6 O), In at 2.24 Å (6 O)", "Bader_charge_e": -1.29, "electron's_potential_energy_over_the_mean_at_O_eV": 0.14}, "trapped_electrons": {"of_the_highest_filled_level": "In with 5 O has 21% (and gains 0.64 e), In with 4 O has 17% (and gains 0.56 e)", "closest_of_those_metals": "In–In at 2.77 Å, against 3.31 in the perfect film"}}, "search": "13 relaxations at neighbouring places, 14 NEBs and 12 saddles", "ionising": "It can give electrons to the conduction band. In r²SCAN the lowest such way found has its top 0.60 eV over the start. That is only an upper bound, and has no rate, since the band lies well over its true edge at this k-point. That way is lower than any hop that was found at this charge, so in r²SCAN it would probably ionise first.", "hops": [{"hop": "the vacancy moves", "saddles_on_the_way": 2, "film's_change": {"furthest_move": "O by 2.51 Å", "move_over_0.5_Å": "7 O and 2 In", "bonds_broken": "6 In–O and 1 W–O", "bonds_made": "9 In–O"}, "saddle": {"its_unstable_mode_moves_most": "O", "moving_O's_metals": "In at 2.04 Å (5 O), In at 2.09 Å (5 O), In at 2.25 Å (5 O), In at 2.46 Å (5 O)", "atoms_within_3.5_Å_of_the_moving_O_xyz": "O 0.00 0.00 0.00; In 0.09 -0.52 -1.97; In 0.04 1.58 1.37; In -1.65 -1.23 0.92; In 1.98 -1.14 0.92; O 0.30 -2.40 0.88; O -0.98 0.04 2.51; O -0.38 2.91 -0.24; O 2.24 0.23 -2.17; O -0.74 1.06 -2.98; In -2.00 2.35 -1.61; O 0.79 -2.45 -2.34", "imaginary_wavenumber_cm⁻¹": 226}, "end": {"trapped_electrons": {"of_the_highest_filled_level": "In with 4 O has 26% (and gains 0.71 e), In with 5 O has 14% (and gains 0.36 e)", "closest_of_those_metals": "In–In at 2.94 Å, against 3.40 in the perfect film"}, "metals_about_the_emptied_site": "In3W"}, "end_over_the_start_eV": {"r²SCAN": -0.26, "HSE06": -0.22, "DD-PBE0": -0.22, "HISS": -0.23, "HSE06, relaxed": -0.19}, "barrier_eV": {"r²SCAN": 1.72, "HSE06": 1.83, "DD-PBE0": 1.92, "HISS": 2.15, "HSE06, relaxed": 1.82}, "barrier's_range_across_methods": {"eV": 0.43, "percent_of_their_mean": 23}, "zero-point_change_eV": -0.02, "rates": {"100 °C": {"prefactor_THz": 110.0, "log10_of_the_rate_per_second": {"DD-PBE0": -11.9, "HISS": -15.0, "HSE06, relaxed": -10.6}, "range_in_decades": 4.4}, "250 °C": {"prefactor_THz": 120.0, "log10_of_the_rate_per_second": {"DD-PBE0": -4.4, "HISS": -6.6, "HSE06, relaxed": -3.5}, "range_in_decades": 3.1}, "400 °C": {"prefactor_THz": 120.0, "log10_of_the_rate_per_second": {"DD-PBE0": -0.3, "HISS": -2.0, "HSE06, relaxed": 0.4}, "range_in_decades": 2.4}}, "notes": ["At the saddle, in r²SCAN and HSE06, the highest filled level lies over the conduction edge or within 0.3 eV of it, so in a larger cell the band may take its electrons."]}], "notes": ["The search went on past any minimum in which its electrons stayed on the same two metals, or in the same lone pair of a Sn, Sb or Ge, and counted that as its own site."]}], "note_on_the_runs": "A run of rough relaxations has up to four, with the time of all and the steps of the longest.", "run_times": ["rough r²SCAN relaxations of a search, in our DFT code, 7 runs (164 atoms): 83 to 1,624 s each on 4 vCPUs (AMD EPYC, Intel Xeon).", "rough r²SCAN bands, with their saddles and descents, in our DFT code, 32 runs (164 atoms): 325 to 2,504 s each on 4 vCPUs (AMD EPYC, Intel Xeon).", "r²SCAN saddle search and single point, in our DFT code, 5 runs (164 atoms): 951 to 1,711 s each on 8 vCPUs (Intel Xeon).", "single points in HSE06, DD-PBE0, HISS, with the search for lower states, in our DFT code, 8 runs (164 atoms): 47 to 133 s each on one H100.", "HSE06 saddle search and single point, in our DFT code, 4 runs (164 atoms): 37 to 56 s each on one H100.", "r²SCAN relaxation and single point, in our DFT code, 4 runs (164 atoms): 752 to 887 s each on 8 vCPUs (Intel Xeon).", "HSE06 relaxation and single point, in our DFT code, 4 runs (164 atoms): 25 to 28 s each on one H100.", "the whole cell's rough r²SCAN force constants, by finite differences, in our DFT code, 9 runs (164 atoms): 167 to 204 s each on one H100.", "single points in r²SCAN, HSE06, DD-PBE0, HISS, with the search for lower states, in our DFT code, 4 runs (164 atoms): 54 to 62 s each on one H100."]}